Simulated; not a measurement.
{"material": "P6₃/mcm Sc₅Si₃(0001) on Fm-3m CaF₂(111)", "family": "metals on semiconductors and insulators", "design": {"substrate": "CaF2", "film": "Sc5Si3", "fit": 1}, "method": "One abrupt interface between two stoichiometric slabs in vacuum, at 0 K, with the film strained to the substrate. Indices are on the axes of each space group's standard setting. Each crystal was relaxed beforehand in r²SCAN+rVV10 in VASP. The learned potential PET-MAD ranked its faces and endings, and with D3 chose the arrangement, and but for magnetic metals and some other magnets set the film's thinning and inner displacements and each slab's far face, which DFT holds as they are. r²SCAN+rVV10 in our DFT code (PAW, 480 eV, dipole correction) relaxed up to 6 Å on each side of the interface, and the same atoms of each slab alone, for up to three pairs of endings. The values are those of the pair with the highest work of separation less the cost of its two cuts, which is the potential's less what the bare slabs gain in DFT. Band edges are those of the unstrained bulk crystals in HSE06, plus any spin–orbit shift from r²SCAN in VASP, lined up by the atoms' potentials in each slab's middle, and followed to the interface along any field there.", "check_against_measurements": {"summary": "The barriers were compared with published measurements on 249 pairs, whatever face was measured and with a pair's two barriers related by its measured gap, and were 0.45 eV off for electrons and 0.53 for holes (root mean square), with the largest misses on wide gaps. Their differences between two substrates under one metal beat predicting none, though for electrons only narrowly without the gaps of over 5 eV, but those between two metals on one substrate didn't: they were 0.44 eV off against 0.38, though 70% of those measured at 0.2 eV or more had the right sign. The works were compared with those of 62 pairs, mostly from liquid drops on ceramics or glass and then raised by 28% (the median by which the solid metals' calculated surface energies exceed their liquids' measured surface tensions), and were 0.76 J/m² too high on average, most of all on nitrides, SiC and diamond, and their differences were worse than predicting none (1.04 against 0.54 J/m²). The dipole is unchecked. Where two metals' barriers were calculated to differ by 0.65 eV or more, the measured difference was typically a third of that, so a ranking of metals is the calculation's, and may not hold in real contacts. The 25 electron barriers that were calculated at 0.6 eV or less, with 1.5 eV or more for holes, were 0.5 eV too low on average. About a fifth of the library was added after this comparison: most of its magnets, ordered alloys and semimetals, every crystal of over 24 atoms, and those with Pr, Nd or a noble gas. Eleven electron barriers with those metals, seven of them Cr's, were then 0.77 eV off, or 0.43 without Cr on BN, which was 2.2 eV too low. Three more were stopped unfinished.", "properties": {"electron barrier": {"bar": "missed, with an error in a change of substrate of 0.63 eV, against a bar of 0.40 and 1.31 for predicting no change", "least_change_taken_as_resolved": "0.65 eV"}, "hole barrier": {"bar": "missed, with an error in a change of substrate of 0.80 eV, against a bar of 0.40 and 1.71 for predicting no change", "least_change_taken_as_resolved": "0.8 eV"}}, "failed": {"a barrier's change between two metals on one substrate": "an error of 0.44 eV, against a bar of 0.40 and 0.38 for predicting no change", "work of separation": "an error in a change of 1.04 J/m², against a bar of 0.45 and 0.54 for predicting no change"}}, "known_limit": "Against measurements of liquid metals on crystals with a gap, this method's works of separation did worse than predicting no change. They are those of ideal, clean faces, and can be many times the measured ones, above all on diamond, SiC and nitrides. Our DFT code often warns that a k-mesh, which is shifted off Γ, lacks the crystal's symmetry. For 107 bulk crystals with that warning, the HSE06 gaps were within 0.1 eV of VASP's. Its effect on the slabs is untested.", "warnings": ["Nothing tests how far the two crystals would react in time, or whether this interface could be grown. Other faces, endings or oxygen contents can give very different values."], "substrate": {"formula": "CaF2", "space_group": "Fm-3m", "lattice_lengths_A": [5.427, 5.427, 5.427], "face": "(111)", "cells_in_the_ending": 1, "outer_planes_before_relaxing": "F, Ca at 0.8 Å, F at 1.6 Å", "on_the_relaxed_bare_face": "each element's outermost atom lies at a depth of 0.0 Å for F and 0.8 Å for Ca", "hse06_gap_eV": 9.49, "r2scan_rvv10_gap_without_spin_orbit_coupling_eV": 7.94, "spin_orbit_coupling_included": false, "bare_ionisation_energy_eV": 9.65, "bare_electron_affinity_eV": 0.16}, "film": {"formula": "Sc5Si3", "space_group": "P6_3/mcm", "lattice_lengths_A": [7.882, 7.882, 5.826], "face": "(0001)", "cells_in_the_ending": 1, "outer_planes_before_relaxing": "Sc₃Si₃, Sc₂ at 1.5 Å, Sc₃Si₃ at 2.9 Å", "on_the_relaxed_bare_face": "each element's outermost atom lies at a depth of 0.0 Å for Si and 0.0 Å for Sc", "note": "The lattice lengths are the unstrained crystal's, and the bare levels the strained film's.", "bare_work_function_eV": 4.19}, "fit": "1 cell of Sc₅Si₃(0001) on 4 of CaF₂(111), with [2-1-10] along [10-1], in 51.0 Å² and 104 atoms; the film is strained by −2.6% and −2.6% in the plane and +1.2% along its normal", "values": {"electron_barrier_eV": 2.58, "hole_barrier_eV": 6.91, "work_of_separation_J_per_m2": 0.8, "shortest_distance_across_A": 2.04, "interface_dipole_eV": 1.45}, "standard_errors": {}, "definitions": {"electron_barrier_eV": "The substrate's conduction edge less the Fermi level.", "hole_barrier_eV": "The Fermi level less the substrate's valence edge.", "work_of_separation_J_per_m2": "The energy to part the interface into two relaxed slabs, with the film still strained.", "shortest_distance_across_A": "The shortest distance between an atom of the substrate and one of the film.", "interface_dipole_eV": "How far joining raises the film's levels against the substrate's, from where a common vacuum level puts them."}, "search": ["the learned potential PET-MAD, with D3's dispersion, relaxed 32 placings of 3 pairs of endings, and has a work of separation of 1.13 J/m² for this one", "CaF₂ ends, before relaxing and in one cell of its face, in F, Ca at 0.8 Å, F at 1.6 Å", "Sc₅Si₃ ends, before relaxing and in one cell of its face, in Sc₃Si₃, Sc₂ at 1.5 Å, Sc₃Si₃ at 2.9 Å"], "other_endings": ["in the same DFT with Sc₅Si₃ ending in Sc₂, Sc₃Si₃ at 1.5 Å, Sc₂ at 2.9 Å, which ranks 0.07 J/m² behind: electron barrier 1.46 eV, hole barrier 8.04 eV, dipole +0.92 eV and work of separation 0.73 J/m², with a bare work function of 2.54 eV for Sc₅Si₃ and Sc–F nearest across (its joined cell's furthest atom, of Ca, moved 0.72 Å)", "in the same DFT with Sc₅Si₃ ending in Sc, Sc₃Si₃ at 1.5 Å, Sc₂ at 2.9 Å (the cut goes through a plane of Sc₂, and leaves it partly filled, with Sc), which ranks 0.18 J/m² behind: electron barrier 1.94 eV, hole barrier 7.55 eV, dipole +0.53 eV and work of separation 0.62 J/m², with a bare work function of 2.63 eV for Sc₅Si₃ and Sc–F nearest across (its joined cell's furthest atom, of F, moved 0.65 Å)"], "bonding": "shortest distance across 2.04 Å (Sc–F, the film's atom first); contacts within 1.17 times their covalent radii and 0.7 Å of both atoms' shortest: Sc–F 5.9 per nm² at 2.04–2.19 Å, Si–Ca 5.9 per nm² at 3.22–3.34 Å", "structure": {"cell_A": [[7.675, 0.0, 0.0], [-3.837, 6.647, 0.0], [0.0, 0.0, 43.2]], "symbols": "F Ca F F Ca F F Ca F F Ca F F Ca F F Ca F F Ca F F Ca F F Ca F F Ca F F Ca F F Ca F F Ca F F Ca F F Ca F F Ca F F Ca F F Ca F F Ca F F Ca F F Ca F F Ca F F Ca F F Ca F Sc Sc Sc Sc Sc Si Si Si Sc Sc Sc Sc Sc Si Si Si Sc Sc Sc Sc Sc Si Si Si Sc Sc Sc Sc Sc Si Si Si", "substrate_atoms": 72, "positions_from_the_learned_potential_A": [[0.0, 0.0, 6.6], [1.92, 1.11, 7.41], [0.0, 2.22, 8.2], [1.92, 1.11, 9.74], [-0.0, 2.21, 10.52], [3.84, 6.64, 11.31], [0.0, 2.22, 12.88], [0.0, 0.0, 13.66], [1.92, 1.11, 14.45], [0.0, 0.0, 16.01], [1.92, 1.11, 16.8], [0.0, 2.22, 17.58], [1.92, 1.11, 19.25], [-0.0, 2.23, 19.89], [7.58, 0.02, 20.83], [0.02, 2.37, 22.27], [0.06, 0.07, 23.12], [1.92, 1.12, 23.71], [-1.91, 3.33, 6.6], [0.0, 4.43, 7.41], [-1.91, 5.54, 8.2], [0.0, 4.43, 9.74], [-1.92, 5.54, 10.52], [5.76, 3.32, 11.31], [-1.92, 5.54, 12.88], [-1.92, 3.32, 13.66], [0.0, 4.43, 14.45], [-1.92, 3.32, 16.01], [-0.0, 4.43, 16.8], [-1.92, 5.54, 17.58], [0.02, 4.43, 19.19], [-1.93, 5.53, 19.89], [-1.92, 3.33, 20.7], [-2.05, 5.49, 22.29], [5.75, 3.33, 22.96], [-0.55, 4.7, 24.23], [3.84, 0.0, 6.6], [5.76, 1.11, 7.41], [3.84, 2.22, 8.2], [5.76, 1.11, 9.74], [3.83, 2.21, 10.52], [0.0, 6.64, 11.31], [3.84, 2.22, 12.88], [3.84, -0.0, 13.66], [5.76, 1.11, 14.45], [3.84, -0.0, 16.01], [5.76, 1.11, 16.8], [3.84, 2.22, 17.58], [5.75, 1.1, 19.19], [3.84, 2.21, 19.89], [0.02, 6.55, 20.83], [3.97, 2.12, 22.29], [3.74, 0.01, 23.11], [6.36, 1.52, 24.26], [1.92, 3.33, 6.6], [3.84, 4.43, 7.41], [1.92, 5.54, 8.2], [3.84, 4.43, 9.74], [1.92, 5.54, 10.52], [1.92, 3.32, 11.31], [1.92, 5.54, 12.88], [1.92, 3.32, 13.66], [3.84, 4.43, 14.45], [1.92, 3.32, 16.01], [3.84, 4.43, 16.8], [1.92, 5.54, 17.58], [3.84, 4.45, 19.19], [1.92, 5.54, 19.87], [2.0, 3.4, 20.84], [1.92, 5.55, 22.78], [1.94, 3.26, 23.13], [3.89, 3.77, 24.23], [1.97, 1.11, 36.6], [1.97, 5.54, 36.6], [-0.01, 3.32, 34.94], [4.88, 1.71, 34.93], [-2.8, 4.93, 34.93], [2.72, 3.32, 35.21], [-0.32, 6.0, 35.22], [-0.32, 0.64, 35.21], [1.97, 5.54, 33.66], [1.97, 1.11, 33.66], [3.96, 3.32, 32.12], [-0.94, 4.93, 32.12], [-0.94, 1.72, 32.12], [1.17, 3.32, 32.18], [4.29, 0.7, 32.18], [-3.38, 5.95, 32.18], [1.97, 1.11, 30.7], [1.97, 5.54, 30.7], [-0.01, 3.32, 29.24], [4.88, 1.72, 29.24], [-2.8, 4.93, 29.24], [2.76, 3.33, 29.22], [-0.34, 5.95, 29.24], [-0.35, 0.69, 29.25], [1.97, 5.55, 27.72], [1.97, 1.1, 27.74], [3.83, 3.35, 26.29], [-0.85, 5.02, 26.3], [-0.9, 1.6, 26.31], [1.1, 3.3, 26.57], [4.3, 0.77, 26.53], [-3.32, 5.9, 26.53]], "relaxed_positions_A": [[0.0, 0.0, 6.6], [1.92, 1.11, 7.41], [0.0, 2.22, 8.2], [1.92, 1.11, 9.74], [-0.0, 2.21, 10.52], [3.84, 6.64, 11.31], [0.0, 2.22, 12.88], [0.0, 0.0, 13.66], [1.92, 1.11, 14.45], [0.0, 0.0, 16.01], [1.92, 1.11, 16.8], [0.0, 2.22, 17.58], [1.92, 1.14, 19.16], [0.01, 2.25, 19.89], [7.64, 0.03, 20.73], [-0.06, 2.41, 22.12], [0.05, 0.15, 23.04], [1.94, 1.26, 23.33], [-1.91, 3.33, 6.6], [0.0, 4.43, 7.41], [-1.91, 5.54, 8.2], [0.0, 4.43, 9.74], [-1.92, 5.54, 10.52], [5.76, 3.32, 11.31], [-1.92, 5.54, 12.88], [-1.92, 3.32, 13.66], [0.0, 4.43, 14.45], [-1.92, 3.32, 16.01], [0.0, 4.43, 16.8], [-1.92, 5.54, 17.58], [0.06, 4.41, 19.12], [-1.96, 5.56, 19.89], [-1.92, 3.41, 20.56], [-2.09, 5.49, 22.27], [5.73, 3.35, 22.89], [-0.33, 4.57, 24.02], [3.84, 0.0, 6.6], [5.76, 1.11, 7.41], [3.84, 2.22, 8.2], [5.76, 1.11, 9.74], [3.83, 2.21, 10.52], [0.0, 6.64, 11.31], [3.84, 2.22, 12.88], [3.84, 0.0, 13.66], [5.76, 1.11, 14.45], [3.84, 0.0, 16.01], [5.76, 1.11, 16.8], [3.84, 2.22, 17.58], [5.74, 1.08, 19.15], [3.85, 2.19, 19.93], [-0.07, 6.47, 20.73], [4.45, 1.81, 22.08], [3.72, 0.02, 23.1], [6.56, 1.68, 24.24], [1.92, 3.33, 6.6], [3.84, 4.43, 7.41], [1.92, 5.54, 8.2], [3.84, 4.43, 9.74], [1.92, 5.54, 10.52], [1.92, 3.32, 11.31], [1.92, 5.54, 12.88], [1.92, 3.32, 13.66], [3.84, 4.43, 14.45], [1.92, 3.32, 16.01], [3.84, 4.43, 16.8], [1.92, 5.54, 17.58], [3.79, 4.44, 19.13], [1.91, 5.53, 19.97], [2.05, 3.37, 20.9], [1.93, 5.63, 22.56], [1.63, 3.43, 23.31], [3.76, 3.4, 24.04], [2.08, 0.91, 36.48], [2.08, 5.34, 36.48], [0.1, 3.12, 34.81], [4.99, 1.51, 34.8], [-2.68, 4.73, 34.8], [2.83, 3.12, 35.09], [-0.21, 5.8, 35.09], [-0.21, 0.44, 35.09], [2.08, 5.34, 33.53], [2.08, 0.91, 33.53], [4.07, 3.12, 31.99], [-0.83, 4.72, 31.99], [-0.83, 1.52, 31.99], [1.28, 3.12, 32.05], [4.4, 0.49, 32.05], [-3.27, 5.75, 32.05], [2.1, 0.92, 30.56], [2.08, 5.31, 30.56], [0.09, 3.13, 29.11], [4.97, 1.52, 29.07], [-2.69, 4.72, 29.05], [2.84, 3.13, 29.01], [-0.23, 5.76, 29.1], [-0.24, 0.49, 29.14], [2.12, 5.4, 27.54], [2.06, 0.84, 27.56], [3.9, 3.14, 26.1], [-0.72, 4.81, 26.16], [-0.8, 1.46, 26.24], [1.24, 3.11, 26.49], [4.39, 0.54, 26.3], [-3.22, 5.73, 26.16]], "largest_force_eV_per_A": 0.048}, "run_times": ["structure search with the learned potential PET-MAD and D3 (104 atoms): 369 s on 16 vCPUs (AMD EPYC).", "r²SCAN+rVV10 potentials and edges of a bulk crystal in our DFT code (3 atoms): 9 s on 16 vCPUs (Intel Xeon).", "HSE06 band edges of a bulk crystal in our DFT code (3 atoms): 5 s on 16 vCPUs (Intel Xeon).", "r²SCAN+rVV10 relaxation of a slab in our DFT code, 6 runs (32 to 104 atoms): 51 to 635 s each on 16 vCPUs (AMD EPYC).", "r²SCAN+rVV10 single point of a slab in our DFT code, 7 runs (32 to 104 atoms): 31 to 347 s each on 16 vCPUs (AMD EPYC, Intel Xeon).", "r²SCAN+rVV10 relaxation of a slab in our DFT code (104 atoms): 2,220 s on 16 vCPUs (Intel Xeon)."]}